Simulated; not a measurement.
{"series": "Thermal ALD from TiCl4 and SiCl4 and then H2", "what_changes": "the film or its face", "about": "These values are gathered from the members' own records, and the series may have further members that aren't given here. A pair of members is compared in the methods that have both. The methods disagree on it if two put it in opposite orders, each by more than any stated margin, and it's otherwise too close to tell if one is within that margin. Signs are counted likewise. A percentage is null where the mean size is within the margin. Agreement between methods doesn't show that they're right.", "quantities": [{"quantity": "the width of the film's window of self-limited growth up to 400 °C, in K (25 for each temperature in it)", "methods_and_checks": ["Our own mean-field simulations of thermal ALD on one face of the film, every 25 °C from 50 to 650 °C, with rate constants from plane-wave DFT: rev-vdW-DF2's structures and vibrations, and each functional's single points. Doses are 10 Pa of the precursor for 2 s and 100 Pa of each co-reactant for 10 s. optB88-vdW is close kin to rev-vdW-DF2, and RPBE has no dispersion, which can give a molecule a false barrier to landing. The model has only the film's own surface and buries free carbon only where a quantity says so, so it can miss the decomposition that ends a real window. It assumes that by-products never return, so that an uphill cycle can run, that a dose of Si or B limits itself, and that just one layer of a compound film can react in a cycle, and mixes freely. It also assumes that H and a co-reactant's own species don't crowd the precursor's, though in DFT's layers they do. Many windows rest on that, so a note gives rev-vdW-DF2's value with shared crowding where it differs. Each cycle has its own list of steps, whose choice can change a carbon-bearing precursor's growth hundreds of times, and decide whether there is any. A full layer can jam, since a step's products need their whole size in it, which can give a false lack of growth. Growth can be very sensitive to those sizes: making one residue 7% smaller cut one cycle's a hundredfold, and giving fragments that differ only in H their own sizes, in place of one, moved some onsets by over 200 K, in several functionals alike. Growth counts as the film's where it's near its composition, the precursor doesn't go on depositing with its residues, and no one foreign solid stays favoured, with over one atom a nm² of its foreign elements on the face, through all the doses (in unlimited growth, the precursor's) of the last cycle, or of most of the last ones where they swing. One usually is after some dose, so a real film may be impure. Growth doesn't count as self-limited where a longer dose of the precursor, or of a co-reactant with Al or Zn, was found to raise the deposit steeply, to several layers. All four functionals put every checked deposition from a halide, a carbonyl or RuO4 too far uphill, by about half of its enthalpy's mean size, so a lack of growth, or etching, may be false even where they agree. This model missed our pass mark against published processes (70% of each outcome right, and temperatures within 50 K, better than guessing their median and 75% in order). So did an earlier version, whose cases guided its changes. It ran at its own doses, on flat faces, and is fitted to no case, but wasn't built blind to any. Growth counted, self-limited or not, at any temperature that the paper tried, unless one foreign solid stayed favoured. The figures are rev-vdW-DF2's. Its new cases are too few for a pass. Of 6 processes that grew the metal, it grew it in 3, but all of those are just old cases with one more dose. In 6 that grew an oxide or a nitride, it grew no metal, but nothing else either. For 7 precursors, its temperatures of decomposition were a mean 219 K from the published ones (42% of the absolute temperature; +162 K with its sign), or 120 K (23%; +40 K) if their carbon can become graphite, against 85 K for guessing their median. Many of the published ones are only upper bounds, and one is disputed. On the old cases, which are no test of the changes, it grew the metal in 19 of the 24 that did (RPBE in 4, and rev-vdW-DF2 in 2 if every adsorbate crowds every other), and wrongly in 3 of the 11 that didn't. It was off by 78 K (16%; +58 K) in 18 lowest reported temperatures of growth, against 47 K for guessing, and by 267 K (50%; +255 K) in 8 of decomposition, or 126 K (24%; +37 K) with graphite, against 86 K. Temperatures outside 50 to 650 °C count as those ends, and without graphite 9 of the 15 precursors didn't decompose below 650 °C. Most of the processes that grew the metal burn the ligands of Ru, Rh or Ir, and none confirms the model's growth from a chloride, or of a silicide or an aluminide. The model also missed our pass mark on published processes for Co, Cu, Ni, Pt, W and four nitrides, with no silicide or aluminide among them. They were listed beforehand, but the model was then changed after runs on closely related cycles, and a few weren't calculated. In rev-vdW-DF2 it grew the metal in 13 of 15 that did (7 if every adsorbate crowds every other, and 4 in RPBE), though two of those were only a Cu precursor's own decomposition. The count stayed at 13 until more of nitrogen's steps were added, which made it 14, but that came after these results had been seen, so the gain is no test. It grew the metal in just 2 of 12 more that had been set aside as poorer tests. It grew a conducting nitride in 2 of 10 that did, and only from 450 °C. Of 28 that gave an oxide, another nitride or nothing, it wrongly grew the conductor in 11 (4 with that crowding), and nothing in 14. With O₂ or O₃ as the only co-reactant, all 12 processes of Co, Cu, Ni and W really gave oxides, but it gave the metal in 7. It was off by a mean 122 K (23% of the absolute temperature; +89 K with its sign) in 11 lowest reported temperatures of growth, most of all on the nitrides, against 79 K for guessing their median. In 11 temperatures of decomposition, many only bounds and none on Cu or Ni, it was off by 264 K (51%; +264 K), or 135 K (26%; +84 K) with graphite, against 66 K. Those figures count as 650 °C the 2 that didn't grow below that, and the 7 that didn't decompose (1 with graphite)."], "members": [{"member": "C49-TiSi₂(021)", "rev-vdW-DF2": 0.0, "r²SCAN+rVV10": 0.0, "optB88-vdW": 0.0, "RPBE": 0.0}, {"member": "C54-TiSi₂(111)", "note": "Near or below the simulated amounts of Si*, DFT's layers rebuild the face or react, so their saturation is unsure, and a real face may go on reacting.", "rev-vdW-DF2": 0.0, "r²SCAN+rVV10": 0.0, "optB88-vdW": 0.0, "RPBE": 0.0}, {"member": "C54-TiSi₂(131)", "note": "TiCl3 leaves as fast as its vapour pressure in the model allows at 200 to 225 °C in r²SCAN+rVV10. That rate is an upper bound, and the pressure can be several powers of ten off, so any etching, onset or end of growth there is unsure.", "rev-vdW-DF2": 0.0, "r²SCAN+rVV10": 0.0, "optB88-vdW": 0.0, "RPBE": 0.0}, {"member": "TiSi(210)", "note": "In rev-vdW-DF2 at 400 °C a dose converts or removes nearly all of the main solid in the one layer within reach, so with a deeper reach it might go on.", "rev-vdW-DF2": 0.0, "r²SCAN+rVV10": 0.0, "optB88-vdW": 0.0, "RPBE": 0.0}, {"member": "Ti₅Si₃(0001)", "note": "In rev-vdW-DF2 at 325 to 400 °C a dose converts or removes nearly all of the main solid in the one layer within reach, so with a deeper reach it might go on.", "rev-vdW-DF2": 0.0, "r²SCAN+rVV10": 0.0, "optB88-vdW": 0.0, "RPBE": 0.0}], "agreement": {"margin": 25.0, "all methods but RPBE": {"on_each_member's_sign": {"agree": 0, "disagree": 0, "too_close_to_tell": 5}, "on_each_pair's_order": {"agree": 0, "disagree": 0, "too_close_to_tell": 10}}, "all methods": {"on_each_member's_sign": {"agree": 0, "disagree": 0, "too_close_to_tell": 5}, "on_each_pair's_order": {"agree": 0, "disagree": 0, "too_close_to_tell": 10}}, "r²SCAN+rVV10 against rev-vdW-DF2": {"on_each_member's_sign": {"agree": 0, "disagree": 0, "too_close_to_tell": 5}, "on_each_pair's_order": {"agree": 0, "disagree": 0, "too_close_to_tell": 10}, "mean_difference": 0.0, "mean_absolute_difference_as_percent_of_the_mean_size": null, "mean_absolute_difference_in_changes_between_members_as_percent_of_their_mean_size": null}, "optB88-vdW against rev-vdW-DF2": {"on_each_member's_sign": {"agree": 0, "disagree": 0, "too_close_to_tell": 5}, "on_each_pair's_order": {"agree": 0, "disagree": 0, "too_close_to_tell": 10}, "mean_difference": 0.0, "mean_absolute_difference_as_percent_of_the_mean_size": null, "mean_absolute_difference_in_changes_between_members_as_percent_of_their_mean_size": null}, "RPBE against rev-vdW-DF2": {"on_each_member's_sign": {"agree": 0, "disagree": 0, "too_close_to_tell": 5}, "on_each_pair's_order": {"agree": 0, "disagree": 0, "too_close_to_tell": 10}, "mean_difference": 0.0, "mean_absolute_difference_as_percent_of_the_mean_size": null, "mean_absolute_difference_in_changes_between_members_as_percent_of_their_mean_size": null}}}]}